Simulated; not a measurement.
{"formula": "Ag2ZnF8", "space_group": "P2_1/c", "property": "phonon spectrum", "method": {"name": "harmonic phonons by finite displacements in r²SCAN", "program": "The DFT code for the forces and phonopy 4.13 for the interpolation, with our own scripts for the force constants and sums", "known_error": "In our tests of r²SCAN on insulators without moments, the highest optical frequency at Γ, without any longitudinal shift, was typically 1.3% from the measured one (91 crystals) and the entropy at 298 K 1.2% (62), with nine in ten within about 6 and 4%, but one soft polar mode was 30% too low."}, "notes": ["The force constants are from frozen waves at 8 distinct wavevectors, on a superlattice that is at least 10 Å across.", "The LO–TO splitting is from Born charges and ε∞ found by perturbation theory with r²SCAN.", "The sums over the modes are given whether or not the crystal survives to each temperature, and leave out anharmonicity and thermal expansion.", "An instability between the calculated wavevectors could be missed, as could a weak one to a uniform strain.", "The Debye temperature is that of a Debye spectrum with the same mean frequency, and can lie far from the usual one, which rests on the sound waves.", "The dispersion's lines are in the reciprocal axes of the conventional cell, and run from Γ up to the wave that doubles the primitive cell. A point with * is interpolated, which is least sure for the lowest branches, and can make a real mode imaginary. At ζ = 0 the longitudinal modes have their shift for that direction.", "Wavevectors q are in the reciprocal axes of the conventional cell.", "The remaining notes are on the crystal's structure and ground state.", "In our tests on oxides and fluorides of Cu or Ag that is beyond divalent, the gap in r²SCAN was typically 45 to 65% narrower than HSE06's, which may itself be too wide."], "values": {"has_imaginary_modes": false, "highest_frequency_cm-1": 628, "optical_frequencies_at_gamma_cm-1": [40, 60, 64, 66, 70, 76, 77, 82, 85, 87, 113, 114, 121, 122, 126, 137, 145, 156, 168, 168, 174, 176, 181, 184, 192, 193, 195, 205, 211, 221, 230, 232, 242, 255, 257, 262, 262, 272, 281, 290, 293, 299, 301, 317, 323, 350, 356, 443, 458, 464, 479, 505, 516, 529, 529, 539, 549, 571, 581, 581, 587, 597, 628], "frequencies_at_zone_boundary_cm-1": {"q = (0, 0, 1/2)": [29, 29, 40, 40, 57, 57, 61, 61, 76, 76, 91, 91, 102, 102, 110, 110, 128, 128, 139, 139, 161, 161, 172, 172, 181, 181, 190, 190, 197, 197, 210, 210, 228, 228, 237, 237, 255, 255, 266, 266, 273, 273, 292, 292, 302, 302, 320, 320, 352, 352, 457, 457, 466, 466, 513, 513, 521, 521, 564, 564, 574, 574, 591, 591, 624, 624], "q = (0, 1/2, 0)": [35, 35, 51, 51, 70, 70, 73, 73, 81, 81, 86, 86, 93, 93, 107, 107, 138, 138, 140, 140, 153, 153, 169, 169, 186, 186, 194, 194, 201, 201, 217, 217, 223, 223, 243, 243, 253, 253, 259, 259, 279, 279, 295, 295, 303, 303, 312, 312, 361, 361, 451, 451, 471, 471, 512, 512, 531, 531, 544, 544, 573, 573, 582, 582, 609, 609], "q = (0, 1/2, 1/2)": [36, 36, 56, 56, 70, 70, 72, 72, 75, 75, 85, 85, 92, 92, 114, 114, 130, 130, 145, 145, 152, 152, 176, 176, 180, 180, 197, 197, 200, 200, 214, 214, 224, 224, 246, 246, 252, 252, 257, 257, 281, 281, 294, 294, 302, 302, 310, 310, 359, 359, 452, 452, 471, 471, 511, 511, 520, 520, 569, 569, 570, 570, 585, 585, 600, 600], "q = (1/2, 0, 0)": [40, 46, 47, 52, 67, 68, 81, 81, 82, 83, 103, 103, 109, 114, 116, 119, 122, 123, 129, 141, 155, 158, 167, 170, 178, 178, 179, 182, 188, 202, 204, 217, 223, 232, 232, 243, 243, 252, 266, 267, 269, 281, 291, 291, 298, 304, 309, 316, 354, 358, 446, 471, 488, 502, 503, 516, 524, 527, 534, 550, 569, 579, 591, 594, 598, 627], "q = (1/2, 0, 1/2)": [41, 41, 61, 61, 67, 67, 75, 75, 88, 88, 95, 95, 110, 110, 123, 123, 130, 130, 135, 135, 149, 149, 168, 168, 169, 169, 189, 189, 192, 192, 209, 209, 227, 227, 239, 239, 251, 251, 260, 260, 277, 277, 292, 292, 299, 299, 315, 315, 355, 355, 462, 462, 485, 485, 506, 506, 517, 517, 565, 565, 574, 574, 587, 587, 612, 612], "q = (1/2, 1/2, 0)": [54, 54, 71, 71, 75, 75, 86, 86, 89, 89, 102, 102, 114, 114, 118, 118, 125, 125, 135, 135, 150, 150, 167, 167, 178, 178, 186, 186, 204, 204, 207, 207, 224, 224, 249, 249, 251, 251, 259, 259, 278, 278, 292, 292, 298, 298, 308, 308, 352, 352, 458, 458, 499, 499, 506, 506, 523, 523, 543, 543, 571, 571, 587, 587, 607, 607], "q = (1/2, 1/2, 1/2)": [58, 58, 68, 68, 75, 75, 87, 87, 89, 89, 102, 102, 106, 106, 119, 119, 126, 126, 145, 145, 147, 147, 168, 168, 176, 176, 183, 183, 201, 201, 208, 208, 224, 224, 248, 248, 257, 257, 259, 259, 279, 279, 291, 291, 299, 299, 305, 305, 352, 352, 472, 472, 476, 476, 504, 504, 519, 519, 567, 567, 570, 570, 588, 588, 598, 598]}, "dispersion_cm-1": {"(ζ, 0, 0)": {"ζ = 0": [0, 0, 0, 40, 60, 64, 66, 70, 77, 81, 82, 85, 87, 114, 114, 121, 122, 126, 137, 145, 156, 168, 173, 174, 176, 183, 187, 192, 195, 205, 205, 211, 221, 230, 232, 242, 255, 257, 262, 263, 272, 281, 290, 296, 299, 301, 317, 323, 351, 356, 443, 458, 464, 480, 505, 516, 529, 531, 539, 571, 572, 581, 587, 597, 616, 628], "ζ = 1/4*": [23, 37, 43, 58, 63, 64, 67, 76, 77, 87, 88, 97, 106, 106, 108, 121, 124, 132, 133, 148, 153, 153, 166, 167, 177, 183, 186, 189, 198, 200, 202, 211, 227, 229, 238, 242, 251, 252, 261, 264, 270, 281, 291, 294, 298, 301, 316, 319, 354, 355, 459, 459, 467, 483, 508, 511, 518, 521, 566, 566, 575, 575, 588, 590, 610, 622], "ζ = 1/2": [40, 46, 47, 52, 67, 68, 81, 81, 82, 83, 103, 103, 109, 114, 116, 119, 122, 123, 129, 141, 155, 158, 167, 170, 178, 178, 179, 182, 188, 202, 204, 217, 223, 232, 232, 243, 243, 252, 266, 267, 269, 281, 291, 291, 298, 304, 309, 316, 354, 358, 446, 471, 488, 502, 503, 516, 524, 527, 534, 550, 569, 579, 591, 594, 598, 627]}, "(0, ζ, 0)": {"ζ = 0": [0, 0, 0, 40, 60, 65, 66, 70, 76, 77, 82, 85, 90, 113, 114, 121, 122, 126, 139, 145, 156, 168, 168, 174, 178, 181, 184, 193, 195, 201, 205, 221, 228, 230, 232, 243, 255, 257, 262, 262, 272, 281, 293, 293, 299, 315, 317, 323, 350, 368, 443, 458, 466, 479, 505, 516, 529, 529, 539, 549, 571, 581, 584, 587, 601, 628], "ζ = 1/4*": [16, 29, 43, 52, 59, 64, 71, 73, 75, 79, 84, 86, 90, 106, 107, 113, 131, 134, 140, 143, 147, 165, 168, 176, 178, 185, 187, 194, 199, 206, 208, 214, 228, 228, 234, 246, 255, 256, 257, 263, 273, 281, 293, 294, 299, 311, 313, 319, 353, 366, 445, 456, 468, 476, 508, 515, 530, 530, 541, 547, 571, 580, 581, 585, 602, 621], "ζ = 1/2": [35, 35, 51, 51, 70, 70, 73, 73, 81, 81, 86, 86, 93, 93, 107, 107, 138, 138, 140, 140, 153, 153, 169, 169, 186, 186, 194, 194, 201, 201, 217, 217, 223, 223, 243, 243, 253, 253, 259, 259, 279, 279, 295, 295, 303, 303, 312, 312, 361, 361, 451, 451, 471, 471, 512, 512, 531, 531, 544, 544, 573, 573, 582, 582, 609, 609]}, "(0, 0, ζ)": {"ζ = 0": [0, 0, 0, 40, 60, 64, 66, 70, 77, 82, 82, 85, 87, 113, 114, 121, 122, 126, 137, 145, 156, 168, 168, 174, 176, 184, 186, 192, 195, 205, 207, 211, 221, 230, 232, 242, 255, 257, 262, 263, 272, 281, 290, 294, 301, 302, 317, 323, 350, 356, 443, 458, 464, 480, 505, 516, 529, 529, 539, 569, 571, 581, 587, 597, 619, 628], "ζ = 1/4*": [15, 21, 30, 41, 56, 56, 67, 70, 73, 81, 85, 88, 91, 111, 113, 117, 124, 131, 135, 144, 153, 167, 170, 175, 180, 182, 188, 188, 196, 203, 208, 211, 223, 230, 233, 241, 254, 257, 264, 264, 271, 278, 291, 294, 301, 302, 318, 322, 350, 355, 448, 458, 464, 475, 508, 517, 520, 526, 551, 569, 570, 579, 588, 594, 620, 627], "ζ = 1/2": [29, 29, 40, 40, 57, 57, 61, 61, 76, 76, 91, 91, 102, 102, 110, 110, 128, 128, 139, 139, 161, 161, 172, 172, 181, 181, 190, 190, 197, 197, 210, 210, 228, 228, 237, 237, 255, 255, 266, 266, 273, 273, 292, 292, 302, 302, 320, 320, 352, 352, 457, 457, 466, 466, 513, 513, 521, 521, 564, 564, 574, 574, 591, 591, 624, 624]}}, "density_of_states": {"bin_width_cm-1": 40, "percent_of_modes": [1, 11, 11, 9, 11, 8, 11, 9, 3, 0, 0, 5, 6, 4, 8, 3]}, "mean_frequency_cm-1": 267, "mean_frequency_by_element_cm-1": {"Ag": 198, "Zn": 183, "F": 295}, "debye_temperature_of_the_mean_frequency_K": 513, "widest_gap_cm-1": 75, "branch_groups": [{"branches": 42, "range_cm-1": [0, 282], "kinetic_energy_percent": {"F": 66, "Ag": 23, "Zn": 11}}, {"branches": 6, "range_cm-1": [290, 323], "kinetic_energy_percent": {"F": 82, "Zn": 13}}, {"branches": 2, "range_cm-1": [350, 368], "kinetic_energy_percent": {"F": 70, "Zn": 26}}, {"branches": 16, "range_cm-1": [443, 628], "kinetic_energy_percent": {"F": 87, "Ag": 13}}], "zero_point_energy_meV_per_atom": 49.7, "vibrational_free_energy_meV_per_atom": {"50 K": 49, "100 K": 46, "200 K": 32, "298 K": 8, "600 K": -103, "1000 K": -308}, "vibrational_entropy_J_per_K_mol_atoms": {"50 K": 3.0, "100 K": 8.7, "200 K": 19.0, "298 K": 26.8, "600 K": 42.7, "1000 K": 55.0}, "isochoric_heat_capacity_J_per_K_mol_atoms": {"50 K": 5.3, "100 K": 11.4, "200 K": 18.1, "298 K": 21.1, "600 K": 23.8, "1000 K": 24.5}, "isochoric_specific_heat_at_298_K_J_per_g_K": 0.535, "mean_on_site_force_constant_N_per_m": {"Ag": 464, "Zn": 166, "F": 129}, "rms_displacement_along_one_axis_at_298_K_Å": {"Ag": 0.106, "Zn": 0.109, "F": 0.142}, "rms_displacement_along_one_axis_at_0_K_Å": {"Ag": 0.04, "Zn": 0.045, "F": 0.069}, "rms_displacement_by_axis_at_298_K_Å": {"Ag": {"a": 0.104, "b": 0.113, "c": 0.1}, "Zn": {"a": 0.101, "b": 0.126, "c": 0.098}, "F": {"a": 0.135, "b": 0.155, "c": 0.131}}}, "structure": {"cell": {"a": 5.497, "b": 5.165, "c": 10.981, "beta": 108.86}, "sites": [["Ag", "4e", 0.359, 0.2246, 0.3254], ["Zn", "2a", 0, 0, 0], ["F", "4e", 0.0577, 0.1423, 0.1795], ["F", "4e", 0.1582, 0.1997, 0.4419], ["F", "4e", 0.3353, 0.6925, 0.5319], ["F", "4e", 0.4421, 0.7347, 0.2881]], "relaxed_in": "r²SCAN", "starting_structure": "a guess, made by putting other elements into another crystal's structure, and relaxing or resizing it with learned potentials"}, "ground_state": {"method": "r²SCAN", "program": "dft", "energy_above_hull_meV_per_atom": 0, "magnetic_order": "none"}, "notes_on_the_results": {"notes": ["The optical frequencies at Γ are without the shift of the longitudinal modes, which takes none above the highest.", "The zone's boundary is listed only where a wave doubles the cell. The softest mode there has 50% of its kinetic energy on Ag, 38% on F and 12% on Zn, and moves the atoms mostly along b. F moves furthest."]}, "run_times": {"this_property": ["r²SCAN single point, 159 runs: from 11 s (22 atoms, 96 k-points) to 97 s (44 atoms, 48 k-points) on 16 vCPUs, summing to 93 min.", "r²SCAN DFPT permittivity and Born charges with their ground state (22 atoms, 90 k-points, further k-points of its own for the field's response): 60 s on 16 vCPUs (AMD EPYC).", "phonopy, phonon spectrum and thermal properties from given force constants (22 atoms): 6 s on 4 vCPUs (AMD EPYC).", "phonopy, phonon density of states from given force constants (22 atoms): 3 s on 4 vCPUs (AMD EPYC).", "phonopy, phonon dispersion from given force constants (22 atoms): 2 s on 4 vCPUs (AMD EPYC).", "Together these used 25 vCPU-hours."]}}